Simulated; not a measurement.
{"formula": "ScZr3F15", "space_group": "R-3c", "property": "Bader charges", "method": {"name": "r²SCAN, with Bader's analysis of the density", "program": "our DFT code", "known_error": "In our tests on over 100 crystals, our DFT code's and VASP's mean charges of an element differed by 0.01 e in the median, and by about 0.3 e at most, in perchlorates, where our DFT code's match a calculation with all the electrons."}, "notes": ["A Bader charge is not an oxidation state: in a salt it's usually smaller, and in an alloy it also counts how the atoms share the space.", "Our own script averages the atoms' charges, and gives any maximum of the density on a bond between two like atoms of a non-metal or metalloid to those atoms.", "The remaining notes are on the crystal's structure and ground state.", "The gap of a halide in r²SCAN is typically 25 to 35% too narrow, by our tests."], "values": {"mean_charges_e": {"Sc": 2.29, "Zr": 2.95, "F": -0.74}, "mean_basin_volumes_Å3": {"Sc": 8.2, "Zr": 9.2, "F": 13.1}}, "structure": {"cell": {"a": 12.08, "c": 11.095}, "sites": [["Sc", "6a", 0, 0, 0.25], ["Zr", "18e", 0.4308, 0, 0.25], ["F", "18e", 0.7088, 0, 0.25], ["F", "36f", 0.0547, 0.4783, 0.6235], ["F", "36f", 0.077, 0.1584, 0.1448]], "relaxed_in": "r²SCAN", "starting_structure": "a guess, made by putting other elements into another crystal's structure, and relaxing or resizing it with learned potentials"}, "ground_state": {"method": "r²SCAN", "program": "our DFT code", "energy_above_hull_meV_per_atom": 0, "magnetic_order": "none"}, "run_times": {"this_property": ["Our DFT code, r²SCAN single point with Bader charges (38 atoms, 100 k-points): 15 s on 16 vCPUs (AMD EPYC)."]}}